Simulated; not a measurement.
{"material": "P4/nmm WO₃(001) on Fm-3m SrTe(100)", "family": "junctions of semiconductors and insulators", "design": {"substrate": "SrTe", "film": "WO3", "fit": 1}, "method": "One abrupt interface between two stoichiometric slabs in vacuum, at 0 K, with the film strained to the substrate. Indices are on the axes of each space group's standard setting. Each crystal was relaxed beforehand in r²SCAN+rVV10 in VASP. The learned potential PET-MAD ranked its faces and endings, and with D3 chose the arrangement, and but for magnetic metals and some other magnets set the film's thinning and inner displacements and each slab's far face, which DFT holds as they are. r²SCAN+rVV10 in our DFT code (PAW, 480 eV, dipole correction) relaxed up to 6 Å on each side of the interface, and the same atoms of each slab alone, for up to three pairs of endings. The values are those of the pair with the highest work of separation less the cost of its two cuts, which is the potential's less what the bare slabs gain in DFT. Band edges are those of the unstrained bulk crystals in HSE06, plus any spin–orbit shift from r²SCAN in VASP, lined up by the atoms' potentials in each slab's middle, and followed to the interface along any field there.", "check_against_measurements": {"summary": "The valence offsets were compared with published measurements on 103 pairs, whatever face was measured, and the conduction offsets on 40, many of them derived from measured gaps. They were 0.91 and 0.93 eV off (root mean square). Half of the valence offsets were within 0.38 eV, but 19 missed by over 1 eV, and the worst by 3.9 eV. Sorted afterwards, those with a face that is said to be made neutral by a partly filled plane, or with a warning of a field, did no better than predicting no change, and those with a gap of over 6 eV were about 1.2 eV off. The work and the dipole are unchecked. About a fifth of the library was added after this comparison: most of its magnets, ordered alloys and semimetals, every crystal of over 24 atoms, and those with Pr, Nd or a noble gas.", "properties": {"valence offset": {"bar": "missed, with a mean error in a change of 0.92 eV, against a bar of 0.35 and 1.76 for predicting no change", "least_change_taken_as_resolved": "0.95 eV"}, "conduction offset": {"bar": "missed, with a mean error in a change of 0.70 eV, against a bar of 0.35 and 1.42 for predicting no change", "least_change_taken_as_resolved": "0.95 eV"}}}, "known_limit": "Our DFT code often warns that a k-mesh, which is shifted off Γ, lacks the crystal's symmetry. For 107 bulk crystals with that warning, the HSE06 gaps were within 0.1 eV of VASP's. Its effect on the slabs is untested.", "warnings": ["Nothing tests how far the two crystals would react in time, or whether this interface could be grown. Other faces, endings or oxygen contents can give very different values."], "caution": "Some of these results are doubtful; see the notes after them.", "substrate": {"formula": "SrTe", "space_group": "Fm-3m", "lattice_lengths_A": [6.679, 6.679, 6.679], "face": "(100)", "cells_in_the_ending": 1, "outer_planes_before_relaxing": "SrTe, SrTe at 3.3 Å", "on_the_relaxed_bare_face": "each element's outermost atom lies at a depth of 0.0 Å for Te and 0.1 Å for Sr", "hse06_gap_eV": 2.2, "r2scan_rvv10_gap_without_spin_orbit_coupling_eV": 2.1, "spin_orbit_coupling_included": true, "bare_ionisation_energy_eV": 4.62, "bare_electron_affinity_eV": 2.42}, "film": {"formula": "WO3", "space_group": "P4/nmm", "lattice_lengths_A": [5.302, 5.302, 3.92], "face": "(001)", "cells_in_the_ending": 1, "outer_planes_before_relaxing": "O, WO₄ at 2.0 Å, W at 2.3 Å (the cut goes through a plane of O₂, and leaves it partly filled, with O)", "on_the_relaxed_bare_face": "each element's outermost atom lies at a depth of 0.0 Å for O and 1.7 Å for W", "note": "The lattice lengths are the unstrained crystal's, and the bare levels the strained film's.", "hse06_gap_eV": 1.66, "r2scan_rvv10_gap_without_spin_orbit_coupling_eV": 0.94, "spin_orbit_coupling_included": true, "bare_ionisation_energy_eV": 8.63, "bare_electron_affinity_eV": 6.97}, "fit": "4 cells of WO₃(001) on 5 of SrTe(100), with [010] along [01-3], in 111.5 Å² and 252 atoms; the film is strained by −0.4% and −0.4% in the plane and +1.0% along its normal", "values": {"valence_offset_eV": -2.41, "conduction_offset_eV": -2.94, "work_of_separation_J_per_m2": 0.4, "shortest_distance_across_A": 2.52, "interface_dipole_eV": 1.61, "alignment": "a broken gap (type III), with the lower conduction edge in WO₃ and the higher valence edge in SrTe"}, "standard_errors": {"valence_offset_eV": 0.2, "conduction_offset_eV": 0.2, "interface_dipole_eV": 0.2}, "definitions": {"valence_offset_eV": "The film's valence edge less the substrate's.", "conduction_offset_eV": "The film's conduction edge less the substrate's.", "work_of_separation_J_per_m2": "The energy to part the interface into two relaxed slabs, with the film still strained.", "shortest_distance_across_A": "The shortest distance between an atom of the substrate and one of the film.", "interface_dipole_eV": "How far joining raises the film's levels against the substrate's, from where a common vacuum level puts them.", "standard_errors": "Rough allowances for tied endings, a field in a slab, charge in r²SCAN's bands or a semimetal's gap on the k-mesh. They aren't statistical, and leave out the method's own error."}, "search": ["the learned potential PET-MAD, with D3's dispersion, relaxed 32 placings, and has a work of separation of 0.55 J/m² for this one", "SrTe ends, before relaxing and in one cell of its face, in SrTe, SrTe at 3.3 Å", "WO₃ ends, before relaxing and in one cell of its face, in O, WO₄ at 2.0 Å, W at 2.3 Å (the cut goes through a plane of O₂, and leaves it partly filled, with O)"], "other_endings": [], "bonding": "shortest distance across 2.52 Å (O–Sr, the film's atom first); contacts within 1.17 times their covalent radii and 0.7 Å of both atoms' shortest: O–Sr 3.6 per nm² at 2.52–2.53 Å", "structure": {"cell_A": [[4.723, 9.446, 0.0], [-9.446, 4.723, 0.0], [0.0, 0.0, 57.6]], "symbols": "Sr Te Sr Te Sr Te Sr Te Sr Te Sr Te Sr Te Sr Te Sr Te Sr Te Sr Te Sr Te Sr Te Sr Te Sr Te Sr Te Sr Te Sr Te Sr Te Sr Te Sr Te Sr Te Sr Te Sr Te Sr Te Sr Te Sr Te Sr Te Sr Te Sr Te O W O O O O W O O W O O O O W O O W O O O O W O O W O O O O W O O W O O O O W O O W O O O O W O O W O O O O W O O W O O O O W O O W O O O O W O O W O O O O W O O W O O O O W O O W O O O O W O O W O O O O W O O W O O O O W O O W O O O O W O O W O O O O W O O W O O O O W O O W O O O O W O O W O O O O W O O W O O O O W O O W O O O O W O O W O O O O W O O W O O O O W O O W O O O O W O", "substrate_atoms": 60, "positions_from_the_learned_potential_A": [[-2.36, 7.09, 7.33], [-4.72, 4.73, 7.21], [-4.72, 4.73, 10.55], [-2.36, 7.09, 10.59], [-2.36, 7.08, 13.9], [-4.72, 4.72, 13.9], [-4.72, 4.72, 17.24], [-2.36, 7.08, 17.24], [-2.32, 7.08, 20.61], [-4.69, 4.72, 20.54], [-4.64, 4.78, 24.03], [-2.28, 7.15, 23.81], [-2.36, 11.81, 7.33], [-4.72, 9.45, 7.21], [-4.72, 9.45, 10.55], [-2.36, 11.81, 10.59], [-2.36, 11.81, 13.9], [-4.72, 9.45, 13.9], [-4.72, 9.45, 17.24], [-2.36, 11.81, 17.24], [-2.36, 11.83, 20.62], [-4.73, 9.45, 20.48], [-4.73, 9.44, 23.75], [-2.43, 11.89, 23.83], [-7.08, 7.09, 7.33], [-9.44, 4.73, 7.21], [-9.44, 4.73, 10.55], [-7.08, 7.09, 10.59], [-7.08, 7.08, 13.9], [-9.45, 4.72, 13.9], [0.0, 0.0, 17.24], [-7.08, 7.08, 17.24], [-7.09, 7.04, 20.6], [4.69, 9.44, 20.54], [4.64, 9.37, 24.03], [-7.01, 6.99, 23.81], [2.37, 7.09, 7.33], [0.0, 4.73, 7.21], [0.01, 4.73, 10.55], [2.36, 7.09, 10.59], [2.36, 7.08, 13.9], [0.0, 4.72, 13.9], [0.0, 4.72, 17.24], [2.36, 7.08, 17.24], [2.32, 7.08, 20.61], [-0.0, 4.69, 20.54], [0.07, 4.63, 24.03], [2.27, 7.01, 23.82], [-2.36, 2.36, 7.33], [0.0, 9.45, 7.21], [0.01, 9.45, 10.55], [-2.36, 2.37, 10.59], [-2.36, 2.36, 13.9], [0.0, 9.45, 13.9], [0.0, 9.45, 17.24], [-2.36, 2.36, 17.24], [-2.37, 2.35, 20.68], [-0.0, 9.48, 20.54], [-0.08, 9.53, 24.12], [-2.36, 2.36, 24.02], [-7.07, 4.7, 50.39], [-7.07, 4.7, 48.71], [0.57, 11.2, 48.41], [-1.77, 12.34, 48.41], [-5.27, 5.29, 48.42], [-2.94, 4.14, 48.42], [-1.16, 10.61, 47.98], [-7.07, 4.71, 46.3], [-1.17, 10.6, 46.27], [-7.07, 4.7, 44.56], [0.6, 11.2, 44.27], [-1.77, 12.37, 44.27], [-5.3, 5.28, 44.27], [-2.93, 4.11, 44.27], [-1.17, 10.61, 43.99], [-7.07, 4.7, 42.34], [-1.17, 10.61, 42.25], [-7.07, 4.7, 40.6], [0.6, 11.2, 40.31], [-1.77, 12.37, 40.31], [-5.3, 5.28, 40.31], [-2.93, 4.11, 40.31], [-1.17, 10.61, 40.03], [-7.07, 4.7, 38.38], [-1.17, 10.61, 38.29], [-7.07, 4.7, 36.64], [0.6, 11.2, 36.35], [-1.77, 12.37, 36.35], [-5.3, 5.28, 36.35], [-2.93, 4.11, 36.35], [-1.17, 10.61, 36.07], [-7.07, 4.7, 34.42], [-1.17, 10.61, 34.33], [-7.07, 4.7, 32.68], [0.6, 11.2, 32.39], [-1.77, 12.37, 32.39], [-5.3, 5.28, 32.39], [-2.93, 4.11, 32.39], [-1.17, 10.61, 32.07], [-7.08, 4.71, 30.4], [-1.2, 10.65, 30.31], [-7.07, 4.71, 28.68], [0.62, 11.23, 28.32], [-1.76, 12.45, 28.12], [-5.31, 5.32, 28.39], [-2.91, 4.09, 28.3], [-1.16, 10.61, 28.04], [-0.97, 10.38, 26.34], [-4.71, 9.42, 50.39], [-4.7, 9.43, 48.71], [-1.8, 6.48, 48.41], [-4.13, 7.62, 48.41], [-2.91, 10.01, 48.42], [-0.58, 8.87, 48.42], [-3.52, 5.88, 47.98], [-4.71, 9.43, 46.3], [-3.53, 5.88, 46.27], [-4.71, 9.43, 44.56], [-1.76, 6.48, 44.27], [-4.13, 7.65, 44.27], [-2.94, 10.01, 44.27], [-0.57, 8.84, 44.27], [-3.53, 5.88, 43.99], [-4.71, 9.43, 42.34], [-3.53, 5.88, 42.25], [-4.71, 9.43, 40.6], [-1.76, 6.48, 40.31], [-4.13, 7.65, 40.31], [-2.94, 10.01, 40.31], [-0.57, 8.84, 40.31], [-3.53, 5.88, 40.03], [-4.71, 9.43, 38.38], [-3.53, 5.88, 38.29], [-4.71, 9.43, 36.64], [-1.76, 6.48, 36.35], [-4.13, 7.65, 36.35], [-2.94, 10.01, 36.35], [-0.57, 8.84, 36.35], [-3.53, 5.88, 36.07], [-4.71, 9.43, 34.42], [-3.53, 5.88, 34.33], [-4.71, 9.43, 32.68], [-1.76, 6.48, 32.39], [-4.13, 7.65, 32.39], [-2.94, 10.01, 32.39], [-0.57, 8.84, 32.39], [-3.53, 5.89, 32.08], [-4.73, 9.42, 30.38], [-3.49, 5.92, 30.32], [-4.71, 9.41, 28.67], [-1.68, 6.47, 28.08], [-4.07, 7.7, 28.21], [-2.99, 10.06, 28.23], [-0.61, 8.82, 28.42], [-3.52, 5.86, 27.98], [-3.75, 5.68, 26.29], [-2.35, 2.34, 50.39], [-2.34, 2.34, 48.71], [-4.16, 13.56, 48.41], [2.96, 9.98, 48.41], [-0.54, 2.93, 48.42], [-7.67, 6.51, 48.42], [3.56, 8.24, 47.98], [-2.35, 2.35, 46.3], [3.56, 8.24, 46.27], [-2.35, 2.34, 44.56], [-4.12, 13.56, 44.27], [2.96, 10.01, 44.27], [-0.58, 2.92, 44.27], [-7.66, 6.48, 44.27], [3.56, 8.24, 43.99], [-2.35, 2.34, 42.34], [3.55, 8.25, 42.25], [-2.35, 2.34, 40.6], [-4.12, 13.56, 40.31], [2.96, 10.01, 40.31], [-0.58, 2.92, 40.31], [-7.66, 6.48, 40.31], [3.56, 8.24, 40.03], [-2.35, 2.34, 38.38], [3.55, 8.25, 38.29], [-2.35, 2.34, 36.64], [-4.12, 13.56, 36.35], [2.96, 10.01, 36.35], [-0.58, 2.92, 36.35], [-7.66, 6.48, 36.35], [3.56, 8.24, 36.07], [-2.35, 2.34, 34.42], [3.55, 8.25, 34.33], [-2.35, 2.34, 32.68], [-4.12, 13.56, 32.39], [2.96, 10.01, 32.39], [-0.58, 2.92, 32.39], [-7.66, 6.48, 32.39], [3.55, 8.24, 32.08], [-2.34, 2.34, 30.41], [3.51, 8.21, 30.32], [-2.35, 2.33, 28.7], [-4.1, 13.53, 28.38], [2.94, 10.03, 28.3], [-0.6, 2.91, 28.29], [-7.67, 6.41, 28.09], [3.57, 8.25, 27.98], [3.78, 8.46, 26.29], [0.01, 7.06, 50.39], [0.02, 7.06, 48.71], [-6.52, 8.84, 48.41], [0.6, 5.26, 48.41], [1.82, 7.65, 48.42], [-5.3, 11.23, 48.42], [1.2, 3.52, 47.98], [0.01, 7.07, 46.3], [1.19, 3.52, 46.27], [0.01, 7.06, 44.56], [-6.48, 8.84, 44.27], [0.6, 5.29, 44.27], [1.79, 7.65, 44.27], [-5.3, 11.2, 44.27], [1.19, 3.52, 43.99], [0.01, 7.06, 42.34], [1.19, 3.52, 42.25], [0.01, 7.06, 40.6], [-6.48, 8.84, 40.31], [0.6, 5.29, 40.31], [1.79, 7.65, 40.31], [-5.3, 11.2, 40.31], [1.19, 3.52, 40.03], [0.01, 7.06, 38.38], [1.19, 3.52, 38.29], [0.01, 7.06, 36.64], [-6.48, 8.84, 36.35], [0.6, 5.29, 36.35], [1.79, 7.65, 36.35], [-5.3, 11.2, 36.35], [1.19, 3.52, 36.07], [0.01, 7.06, 34.42], [1.19, 3.52, 34.33], [0.01, 7.06, 32.68], [-6.48, 8.84, 32.39], [0.6, 5.29, 32.39], [1.79, 7.65, 32.39], [-5.3, 11.2, 32.39], [1.2, 3.52, 32.08], [0.02, 7.05, 30.4], [1.22, 3.48, 30.32], [0.02, 7.07, 28.69], [-6.44, 8.79, 28.19], [0.63, 5.31, 28.38], [1.71, 7.66, 28.09], [-5.35, 11.15, 28.19], [1.17, 3.53, 27.98], [0.98, 3.75, 26.28]], "relaxed_positions_A": [[-2.36, 7.09, 7.33], [-4.72, 4.73, 7.21], [-4.72, 4.73, 10.55], [-2.36, 7.09, 10.59], [-2.36, 7.08, 13.9], [-4.72, 4.72, 13.9], [-4.72, 4.72, 17.24], [-2.36, 7.08, 17.24], [-2.33, 7.08, 20.57], [-4.69, 4.72, 20.59], [-4.6, 4.78, 24.04], [-2.25, 7.16, 23.83], [-2.36, 11.81, 7.33], [-4.72, 9.45, 7.21], [-4.72, 9.45, 10.55], [-2.36, 11.81, 10.59], [-2.36, 11.81, 13.9], [-4.72, 9.45, 13.9], [-4.72, 9.45, 17.24], [-2.36, 11.81, 17.24], [-2.36, 11.84, 20.57], [-4.72, 9.44, 20.52], [-4.72, 9.44, 23.77], [-2.45, 11.91, 23.83], [-7.08, 7.09, 7.33], [-9.44, 4.73, 7.21], [-9.44, 4.73, 10.55], [-7.08, 7.09, 10.59], [-7.08, 7.08, 13.9], [-9.45, 4.72, 13.9], [0.0, 0.0, 17.24], [-7.08, 7.08, 17.24], [-7.08, 7.05, 20.57], [4.69, 9.44, 20.59], [4.61, 9.38, 24.04], [-6.99, 6.97, 23.83], [2.37, 7.09, 7.33], [0.0, 4.73, 7.21], [0.01, 4.73, 10.55], [2.36, 7.09, 10.59], [2.36, 7.08, 13.9], [0.0, 4.72, 13.9], [0.0, 4.72, 17.24], [2.36, 7.08, 17.24], [2.33, 7.08, 20.57], [0.0, 4.69, 20.59], [0.07, 4.6, 24.04], [2.25, 6.99, 23.83], [-2.36, 2.36, 7.33], [0.0, 9.45, 7.21], [0.01, 9.45, 10.55], [-2.36, 2.37, 10.59], [-2.36, 2.36, 13.9], [0.0, 9.45, 13.9], [0.0, 9.45, 17.24], [-2.36, 2.36, 17.24], [-2.36, 2.36, 20.68], [-0.0, 9.47, 20.59], [-0.06, 9.55, 24.03], [-2.36, 2.35, 24.12], [-7.08, 4.7, 50.24], [-7.07, 4.7, 48.56], [0.56, 11.2, 48.26], [-1.77, 12.34, 48.25], [-5.27, 5.29, 48.27], [-2.95, 4.15, 48.26], [-1.16, 10.61, 47.83], [-7.08, 4.71, 46.15], [-1.17, 10.6, 46.12], [-7.07, 4.7, 44.4], [0.6, 11.2, 44.12], [-1.77, 12.38, 44.12], [-5.3, 5.29, 44.12], [-2.94, 4.12, 44.12], [-1.17, 10.61, 43.84], [-7.07, 4.71, 42.19], [-1.17, 10.61, 42.09], [-7.07, 4.7, 40.44], [0.6, 11.2, 40.16], [-1.77, 12.38, 40.16], [-5.3, 5.29, 40.16], [-2.94, 4.12, 40.16], [-1.17, 10.61, 39.88], [-7.07, 4.71, 38.23], [-1.17, 10.61, 38.13], [-7.07, 4.7, 36.48], [0.6, 11.2, 36.2], [-1.77, 12.38, 36.2], [-5.3, 5.29, 36.2], [-2.94, 4.12, 36.2], [-1.17, 10.61, 35.92], [-7.07, 4.71, 34.27], [-1.17, 10.61, 34.17], [-7.07, 4.7, 32.52], [0.6, 11.2, 32.24], [-1.77, 12.38, 32.24], [-5.3, 5.29, 32.24], [-2.94, 4.12, 32.24], [-1.17, 10.61, 31.94], [-7.07, 4.7, 30.33], [-1.2, 10.65, 30.19], [-7.07, 4.71, 28.61], [0.62, 11.23, 28.24], [-1.76, 12.45, 28.02], [-5.32, 5.33, 28.32], [-2.91, 4.1, 28.24], [-1.16, 10.61, 27.92], [-0.96, 10.42, 26.22], [-4.71, 9.43, 50.24], [-4.71, 9.43, 48.56], [-1.8, 6.48, 48.26], [-4.13, 7.62, 48.25], [-2.91, 10.02, 48.27], [-0.58, 8.87, 48.26], [-3.53, 5.89, 47.83], [-4.71, 9.43, 46.15], [-3.53, 5.88, 46.12], [-4.71, 9.43, 44.4], [-1.76, 6.48, 44.12], [-4.13, 7.65, 44.12], [-2.94, 10.01, 44.12], [-0.57, 8.84, 44.12], [-3.53, 5.89, 43.84], [-4.71, 9.43, 42.19], [-3.53, 5.89, 42.09], [-4.71, 9.43, 40.44], [-1.76, 6.48, 40.16], [-4.13, 7.65, 40.16], [-2.94, 10.01, 40.16], [-0.57, 8.84, 40.16], [-3.53, 5.89, 39.88], [-4.71, 9.43, 38.23], [-3.53, 5.89, 38.13], [-4.71, 9.43, 36.48], [-1.76, 6.48, 36.2], [-4.13, 7.65, 36.2], [-2.94, 10.01, 36.2], [-0.57, 8.84, 36.2], [-3.53, 5.89, 35.92], [-4.71, 9.43, 34.27], [-3.53, 5.89, 34.17], [-4.71, 9.43, 32.52], [-1.76, 6.48, 32.24], [-4.13, 7.65, 32.24], [-2.94, 10.01, 32.24], [-0.57, 8.84, 32.24], [-3.53, 5.89, 31.94], [-4.71, 9.43, 30.29], [-3.49, 5.92, 30.19], [-4.71, 9.43, 28.57], [-1.69, 6.47, 28.02], [-4.08, 7.71, 28.11], [-2.99, 10.07, 28.1], [-0.61, 8.83, 28.31], [-3.53, 5.87, 27.93], [-3.73, 5.68, 26.23], [-2.35, 2.34, 50.24], [-2.34, 2.34, 48.56], [-4.16, 13.56, 48.26], [2.96, 9.98, 48.25], [-0.55, 2.93, 48.27], [-7.67, 6.51, 48.26], [3.56, 8.25, 47.83], [-2.35, 2.35, 46.15], [3.55, 8.24, 46.12], [-2.35, 2.34, 44.4], [-4.12, 13.57, 44.12], [2.95, 10.02, 44.12], [-0.58, 2.93, 44.12], [-7.66, 6.48, 44.12], [3.55, 8.25, 43.84], [-2.35, 2.34, 42.19], [3.55, 8.25, 42.09], [-2.35, 2.34, 40.44], [-4.12, 13.57, 40.16], [2.95, 10.02, 40.16], [-0.58, 2.93, 40.16], [-7.66, 6.48, 40.16], [3.55, 8.25, 39.88], [-2.35, 2.34, 38.23], [3.55, 8.25, 38.13], [-2.35, 2.34, 36.48], [-4.12, 13.57, 36.2], [2.95, 10.02, 36.2], [-0.58, 2.93, 36.2], [-7.66, 6.48, 36.2], [3.55, 8.25, 35.92], [-2.35, 2.34, 34.27], [3.55, 8.25, 34.17], [-2.35, 2.34, 32.52], [-4.12, 13.57, 32.24], [2.95, 10.02, 32.24], [-0.58, 2.93, 32.24], [-7.66, 6.48, 32.24], [3.55, 8.25, 31.94], [-2.35, 2.34, 30.36], [3.51, 8.22, 30.19], [-2.35, 2.34, 28.64], [-4.11, 13.53, 28.32], [2.93, 10.04, 28.24], [-0.6, 2.9, 28.24], [-7.67, 6.41, 28.02], [3.55, 8.26, 27.93], [3.75, 8.46, 26.23], [0.01, 7.07, 50.24], [0.02, 7.07, 48.56], [-6.52, 8.84, 48.26], [0.59, 5.26, 48.25], [1.82, 7.66, 48.27], [-5.31, 11.23, 48.26], [1.2, 3.52, 47.83], [0.01, 7.07, 46.15], [1.19, 3.52, 46.12], [0.01, 7.07, 44.4], [-6.49, 8.84, 44.12], [0.59, 5.29, 44.12], [1.78, 7.65, 44.12], [-5.3, 11.2, 44.12], [1.19, 3.52, 43.84], [0.01, 7.07, 42.19], [1.19, 3.52, 42.09], [0.01, 7.07, 40.44], [-6.49, 8.84, 40.16], [0.59, 5.29, 40.16], [1.78, 7.65, 40.16], [-5.3, 11.2, 40.16], [1.19, 3.52, 39.88], [0.01, 7.07, 38.23], [1.19, 3.52, 38.13], [0.01, 7.07, 36.48], [-6.49, 8.84, 36.2], [0.59, 5.29, 36.2], [1.78, 7.65, 36.2], [-5.3, 11.2, 36.2], [1.19, 3.52, 35.92], [0.01, 7.07, 34.27], [1.19, 3.52, 34.17], [0.01, 7.07, 32.52], [-6.49, 8.84, 32.24], [0.59, 5.29, 32.24], [1.78, 7.65, 32.24], [-5.3, 11.2, 32.24], [1.19, 3.52, 31.94], [0.01, 7.07, 30.33], [1.22, 3.48, 30.19], [0.01, 7.07, 28.6], [-6.43, 8.79, 28.11], [0.63, 5.31, 28.32], [1.71, 7.66, 28.03], [-5.35, 11.15, 28.11], [1.18, 3.52, 27.93], [0.98, 3.72, 26.23]], "largest_force_eV_per_A": 0.062}, "notes_on_the_results": {"warnings": ["WO₃'s bare levels, and so the dipole, are those of its partly filled plane, and may be far from a real surface's. So may the line-up, where the crystals hardly bond.", "In r²SCAN's narrower gaps the two crystals' bands overlap, so charge that passes between them may make the offsets too small."]}, "run_times": ["structure search with the learned potential PET-MAD and D3 (252 atoms): 975 s on 16 vCPUs (AMD EPYC).", "r²SCAN+rVV10 potentials and edges of a bulk crystal in our DFT code, 2 runs (2 to 8 atoms): 7 to 8 s each on 16 vCPUs (AMD EPYC, Intel Xeon).", "HSE06 band edges of a bulk crystal in our DFT code, 2 runs (2 to 8 atoms): 5 to 7 s each on 16 vCPUs (AMD EPYC).", "r²SCAN+rVV10 relaxation of a slab in our DFT code, 3 runs (60 to 252 atoms): 61 to 1,918 s each on 16 vCPUs (Intel Xeon).", "r²SCAN+rVV10 single point of a slab in our DFT code, 3 runs (60 to 252 atoms): 18 to 396 s each on 16 vCPUs (AMD EPYC, Intel Xeon)."]}